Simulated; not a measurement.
{"material": "Fd-3m La₂Zr₂O₇(110) on Immm RbO(011)", "family": "junctions of semiconductors and insulators", "design": {"substrate": "RbO", "film": "La2Zr2O7", "fit": 1}, "method": "One abrupt interface between two stoichiometric slabs in vacuum, at 0 K, with the film strained to the substrate. Indices are on the axes of each space group's standard setting. Each crystal was relaxed beforehand in r²SCAN+rVV10 in VASP. The learned potential PET-MAD ranked its faces and endings, and with D3 chose the arrangement, and but for magnetic metals and some other magnets set the film's thinning and inner displacements and each slab's far face, which DFT holds as they are. r²SCAN+rVV10 in our DFT code (PAW, 480 eV, dipole correction) relaxed up to 6 Å on each side of the interface, and the same atoms of each slab alone, for up to three pairs of endings. The values are those of the pair with the highest work of separation less the cost of its two cuts, which is the potential's less what the bare slabs gain in DFT. Band edges are those of the unstrained bulk crystals in HSE06, plus any spin–orbit shift from r²SCAN in VASP, lined up by the atoms' potentials in each slab's middle, and followed to the interface along any field there.", "check_against_measurements": {"summary": "The valence offsets were compared with published measurements on 103 pairs, whatever face was measured, and the conduction offsets on 40, many of them derived from measured gaps. They were 0.91 and 0.93 eV off (root mean square). Half of the valence offsets were within 0.38 eV, but 19 missed by over 1 eV, and the worst by 3.9 eV. Sorted afterwards, those with a face that is said to be made neutral by a partly filled plane, or with a warning of a field, did no better than predicting no change, and those with a gap of over 6 eV were about 1.2 eV off. The work and the dipole are unchecked. About a fifth of the library was added after this comparison: most of its magnets, ordered alloys and semimetals, every crystal of over 24 atoms, and those with Pr, Nd or a noble gas.", "properties": {"valence offset": {"bar": "missed, with a mean error in a change of 0.92 eV, against a bar of 0.35 and 1.76 for predicting no change", "least_change_taken_as_resolved": "0.95 eV"}, "conduction offset": {"bar": "missed, with a mean error in a change of 0.70 eV, against a bar of 0.35 and 1.42 for predicting no change", "least_change_taken_as_resolved": "0.95 eV"}}}, "known_limit": "Our DFT code often warns that a k-mesh, which is shifted off Γ, lacks the crystal's symmetry. For 107 bulk crystals with that warning, the HSE06 gaps were within 0.1 eV of VASP's. Its effect on the slabs is untested.", "warnings": ["Nothing tests how far the two crystals would react in time, or whether this interface could be grown. Other faces, endings or oxygen contents can give very different values."], "caution": "Some of these results are doubtful; see the notes after them.", "substrate": {"formula": "RbO", "space_group": "Immm", "lattice_lengths_A": [4.14, 5.951, 7.025], "face": "(011)", "cells_in_the_ending": 1, "outer_planes_before_relaxing": "Rb, O at 0.5 Å, O at 1.7 Å, Rb at 2.2 Å", "on_the_relaxed_bare_face": "each element's outermost atom lies at a depth of 0.0 Å for Rb and 0.6 Å for O", "hse06_gap_eV": 3.5, "r2scan_rvv10_gap_without_spin_orbit_coupling_eV": 2.21, "spin_orbit_coupling_included": true, "bare_ionisation_energy_eV": 2.63, "bare_electron_affinity_eV": -0.87}, "film": {"formula": "La2Zr2O7", "space_group": "Fd-3m", "lattice_lengths_A": [10.784, 10.784, 10.784], "face": "(110)", "cells_in_the_ending": 1, "outer_planes_before_relaxing": "O₂, LaZr at 0.3 Å, O₂ at 0.7 Å, La₂Zr₂O₆ at 2.2 Å (the cut goes through a plane of O₄, and leaves it partly filled, with O₂)", "on_the_relaxed_bare_face": "each element's outermost atom lies at a depth of 0.0 Å for O, 0.2 Å for La and 0.3 Å for Zr", "note": "The lattice lengths are the unstrained crystal's, and the bare levels the strained film's.", "hse06_gap_eV": 5.55, "r2scan_rvv10_gap_without_spin_orbit_coupling_eV": 4.49, "spin_orbit_coupling_included": true, "bare_ionisation_energy_eV": 6.65, "bare_electron_affinity_eV": 1.1}, "fit": "2 cells of La₂Zr₂O₇(110) on 9 of RbO(011), with [1-10] along [31-1], in 171.5 Å² and 364 atoms; the film is strained by +4.6% and −0.3% in the plane and −1.3% along its normal", "values": {"valence_offset_eV": -2.32, "conduction_offset_eV": -0.27, "work_of_separation_J_per_m2": 0.58, "shortest_distance_across_A": 2.11, "interface_dipole_eV": 1.71, "alignment": "staggered (type II), with the lower conduction edge in La₂Zr₂O₇ and the higher valence edge in RbO"}, "standard_errors": {}, "definitions": {"valence_offset_eV": "The film's valence edge less the substrate's.", "conduction_offset_eV": "The film's conduction edge less the substrate's.", "work_of_separation_J_per_m2": "The energy to part the interface into two relaxed slabs, with the film still strained.", "shortest_distance_across_A": "The shortest distance between an atom of the substrate and one of the film.", "interface_dipole_eV": "How far joining raises the film's levels against the substrate's, from where a common vacuum level puts them."}, "search": ["the learned potential PET-MAD, with D3's dispersion, relaxed 32 placings, and has a work of separation of 0.63 J/m² for this one", "RbO ends, before relaxing and in one cell of its face, in Rb, O at 0.5 Å, O at 1.7 Å, Rb at 2.2 Å", "La₂Zr₂O₇ ends, before relaxing and in one cell of its face, in O₂, LaZr at 0.3 Å, O₂ at 0.7 Å, La₂Zr₂O₆ at 2.2 Å (the cut goes through a plane of O₄, and leaves it partly filled, with O₂)"], "other_endings": [], "bonding": "shortest distance across 2.11 Å (Zr–O, the film's atom first); contacts within 1.17 times their covalent radii and 0.7 Å of both atoms' shortest: Zr–O 1.2 per nm² at 2.11–2.12 Å, La–O 1.2 per nm² at 2.27–2.32 Å, O–Rb 6.4 per nm² at 2.65–3.27 Å, Zr–Rb 0.6 per nm² at 4.25 Å", "structure": {"cell_A": [[-6.21, -4.603, 0.0], [12.42, -18.413, 0.0], [0.0, 0.0, 50.4]], "symbols": "Rb O O Rb Rb O O Rb Rb O O Rb Rb O O Rb Rb O O Rb Rb O O Rb Rb O O Rb Rb O O Rb Rb O O Rb Rb O O Rb Rb O O Rb Rb O O Rb Rb O O Rb Rb O O Rb Rb O O Rb Rb O O Rb Rb O O Rb Rb O O Rb Rb O O Rb Rb O O Rb Rb O O Rb Rb O O Rb Rb O O Rb Rb O O Rb Rb O O Rb Rb O O Rb Rb O O Rb Rb O O Rb Rb O O Rb Rb O O Rb Rb O O Rb Rb O O Rb Rb O O Rb Rb O O Rb Rb O O Rb Rb O O Rb O O La Zr O O La La Zr Zr O O O O O O O O O O La La Zr Zr O O O O La La Zr Zr O O O O O O O O O O La La Zr Zr O O O O La La Zr Zr O O O O O O O O O O La La Zr Zr O O O O La La Zr Zr O O O O O O O O O O La La Zr Zr O O O O La La Zr Zr O O O O O O O O La Zr O O O O La Zr O O La La Zr Zr O O O O O O O O O O La La Zr Zr O O O O La La Zr Zr O O O O O O O O O O La La Zr Zr O O O O La La Zr Zr O O O O O O O O O O La La Zr Zr O O O O La La Zr Zr O O O O O O O O O O La La Zr Zr O O O O La La Zr Zr O O O O O O O O La Zr O O", "substrate_atoms": 144, "positions_from_the_learned_potential_A": [[4.13, -16.79, 6.85], [4.12, -13.96, 7.4], [6.19, -17.57, 8.55], [6.2, -14.77, 9.09], [6.21, -17.51, 11.41], [6.21, -14.71, 11.95], [4.14, -18.33, 13.11], [4.14, -15.54, 13.64], [4.14, -18.26, 15.96], [4.14, -15.47, 16.49], [4.14, -14.49, 17.65], [6.25, -16.35, 18.12], [4.31, -14.59, 20.37], [6.2, -16.04, 21.57], [6.11, -14.79, 22.38], [4.54, -16.72, 23.57], [2.06, -12.18, 6.85], [2.05, -9.36, 7.4], [4.12, -12.97, 8.55], [4.13, -10.16, 9.09], [4.14, -12.9, 11.41], [4.14, -10.11, 11.95], [2.07, -13.73, 13.11], [2.07, -10.93, 13.64], [2.07, -13.66, 15.96], [2.07, -10.86, 16.49], [2.07, -9.88, 17.65], [4.19, -11.57, 18.32], [2.31, -9.77, 20.99], [4.63, -11.3, 21.27], [4.67, -10.46, 22.49], [3.41, -13.21, 23.05], [-0.01, -7.58, 6.85], [-0.02, -4.75, 7.4], [2.05, -8.37, 8.55], [2.06, -5.56, 9.09], [2.07, -8.3, 11.41], [2.07, -5.5, 11.95], [0.0, -9.13, 13.11], [-0.0, -6.33, 13.64], [0.0, -9.06, 15.96], [-0.0, -6.26, 16.49], [-0.0, -5.28, 17.65], [2.02, -7.12, 18.18], [-0.41, -5.24, 20.48], [1.76, -6.89, 20.98], [1.68, -5.75, 21.97], [-0.22, -7.89, 22.88], [-2.08, -2.98, 6.85], [10.33, -18.56, 7.4], [-0.02, -3.76, 8.55], [-0.01, -0.96, 9.09], [-0.0, -3.7, 11.41], [-0.0, -0.9, 11.95], [-2.07, -4.52, 13.11], [-2.07, -1.73, 13.64], [-2.07, -4.45, 15.96], [-2.07, -1.66, 16.49], [10.35, -19.09, 17.65], [-0.03, -2.46, 18.15], [9.91, -19.3, 20.6], [-0.38, -2.35, 21.56], [-0.75, -1.47, 22.71], [-2.32, -3.9, 23.0], [8.27, -16.79, 6.85], [8.26, -13.96, 7.4], [10.33, -17.57, 8.55], [4.13, -19.37, 9.09], [10.35, -17.51, 11.41], [4.14, -19.31, 11.95], [8.28, -18.33, 13.11], [8.28, -15.54, 13.64], [8.28, -18.26, 15.96], [8.28, -15.47, 16.49], [8.28, -14.49, 17.65], [10.36, -16.22, 18.27], [8.01, -14.3, 20.32], [9.58, -16.69, 20.83], [10.31, -15.38, 20.94], [8.54, -15.82, 23.14], [6.2, -12.18, 6.85], [6.19, -9.36, 7.4], [8.26, -12.97, 8.55], [2.06, -14.77, 9.09], [8.28, -12.9, 11.41], [2.07, -14.71, 11.95], [6.21, -13.73, 13.11], [6.21, -10.93, 13.64], [6.21, -13.66, 15.96], [6.21, -10.86, 16.49], [6.21, -9.88, 17.65], [2.06, -16.26, 18.19], [0.47, -14.08, 20.86], [2.31, -16.37, 21.03], [2.49, -15.39, 22.14], [6.76, -12.32, 23.07], [4.13, -7.58, 6.85], [-2.09, -9.36, 7.4], [-0.02, -12.97, 8.55], [-0.01, -10.16, 9.09], [0.0, -12.9, 11.41], [-0.0, -10.11, 11.95], [4.14, -9.13, 13.11], [4.14, -6.33, 13.64], [4.14, -9.06, 15.96], [4.14, -6.26, 16.49], [-2.07, -9.88, 17.65], [0.04, -11.65, 18.22], [-2.25, -9.82, 20.37], [0.04, -11.25, 21.42], [1.01, -11.64, 22.47], [3.67, -7.08, 22.89], [-4.15, -7.58, 6.85], [-4.16, -4.75, 7.4], [-2.09, -8.37, 8.55], [-2.08, -5.56, 9.09], [-2.07, -8.3, 11.41], [-2.07, -5.5, 11.95], [2.07, -4.52, 13.11], [-4.14, -6.33, 13.64], [2.07, -4.45, 15.96], [-4.14, -6.26, 16.49], [-4.14, -5.28, 17.65], [-2.07, -7.09, 18.13], [-4.38, -5.53, 20.58], [-2.35, -7.29, 20.96], [-2.39, -6.36, 22.13], [1.76, -3.37, 23.25], [6.2, -21.39, 6.85], [6.19, -18.56, 7.4], [-4.16, -3.76, 8.55], [8.27, -19.37, 9.09], [-4.14, -3.7, 11.41], [8.28, -19.31, 11.95], [6.21, -22.94, 13.11], [6.21, -20.14, 13.64], [6.21, -22.87, 15.96], [6.21, -20.07, 16.49], [6.21, -19.09, 17.65], [8.21, -20.91, 18.16], [6.39, -18.59, 20.99], [8.14, -21.23, 21.2], [8.08, -20.46, 22.46], [5.71, -21.68, 22.01], [-0.6, -11.32, 43.55], [2.1, -9.24, 43.51], [4.87, -9.03, 43.3], [1.45, -11.15, 43.21], [-2.72, -2.41, 43.01], [-5.16, -4.14, 42.94], [1.55, -7.91, 41.59], [-1.62, -10.19, 41.5], [-1.74, -3.13, 41.41], [-4.69, -5.34, 41.35], [4.0, -8.02, 41.5], [-0.72, -8.05, 41.37], [-2.69, -4.97, 41.42], [-0.44, -1.46, 41.65], [1.01, -10.58, 41.4], [2.2, -5.46, 41.5], [-2.63, -2.24, 39.89], [-0.48, -4.17, 40.09], [-4.17, -6.95, 40.1], [-5.23, -4.18, 39.84], [-1.56, -6.68, 39.79], [4.57, -8.89, 39.49], [1.49, -11.23, 39.5], [1.57, -4.5, 39.76], [-0.54, -11.15, 39.26], [-2.63, -9.26, 39.26], [1.03, -6.47, 39.21], [2.04, -9.24, 39.24], [-4.69, -5.56, 37.72], [-1.58, -3.26, 37.72], [-1.58, -10.16, 37.72], [1.53, -7.86, 37.72], [-2.34, -5.53, 37.72], [-0.82, -0.98, 37.72], [3.59, -7.45, 37.72], [-0.54, -8.27, 37.73], [1.02, -3.65, 37.72], [2.03, -12.07, 37.72], [-2.63, -9.22, 36.17], [-0.53, -11.1, 36.17], [2.02, -9.22, 36.17], [1.03, -6.49, 36.17], [4.63, -9.01, 35.84], [-1.58, -6.71, 35.84], [1.52, -4.41, 35.84], [1.52, -11.31, 35.84], [-0.53, -4.2, 35.52], [-2.63, -2.31, 35.52], [-5.18, -4.19, 35.52], [-4.19, -6.92, 35.52], [1.52, -7.86, 33.96], [-1.58, -10.16, 33.96], [-1.58, -3.26, 33.96], [-4.68, -5.56, 33.96], [3.87, -7.83, 33.96], [-0.82, -7.89, 33.96], [-2.62, -5.15, 33.96], [-0.54, -1.36, 33.96], [1.02, -10.56, 33.96], [2.03, -5.16, 33.96], [-2.63, -2.32, 32.41], [-0.53, -4.2, 32.41], [-4.19, -6.92, 32.41], [-5.18, -4.19, 32.41], [-1.58, -6.71, 32.08], [4.63, -9.01, 32.08], [1.52, -11.31, 32.08], [1.52, -4.41, 32.08], [-0.53, -11.1, 31.76], [-2.63, -9.22, 31.76], [1.03, -6.49, 31.75], [2.02, -9.22, 31.75], [-4.69, -5.56, 30.2], [-1.58, -3.26, 30.2], [-1.58, -10.16, 30.2], [1.53, -7.86, 30.2], [-2.34, -5.53, 30.2], [-0.82, -0.98, 30.2], [3.59, -7.45, 30.2], [-0.54, -8.27, 30.2], [1.02, -3.65, 30.2], [2.03, -12.07, 30.2], [-2.65, -9.24, 28.68], [-0.51, -11.15, 28.7], [2.06, -9.25, 28.68], [1.09, -6.5, 28.67], [4.58, -8.81, 28.46], [-1.6, -6.7, 28.15], [1.57, -4.47, 28.17], [1.52, -11.24, 28.34], [-0.54, -4.28, 27.93], [-2.56, -2.23, 28.07], [-5.23, -4.18, 28.02], [-4.15, -6.93, 27.81], [1.56, -7.93, 26.48], [-1.6, -10.16, 26.52], [-1.7, -3.21, 26.6], [-4.7, -5.3, 26.48], [3.98, -8.05, 26.4], [-0.73, -7.96, 26.51], [-2.68, -5.0, 26.33], [-0.23, -1.81, 26.08], [0.97, -10.55, 26.53], [2.15, -5.38, 26.39], [-2.76, -2.3, 25.12], [-5.27, -4.04, 24.97], [4.55, -9.64, 24.6], [1.15, -11.07, 24.5], [-0.72, -10.46, 24.41], [2.1, -9.2, 24.31], [5.61, -20.52, 43.55], [8.31, -18.44, 43.51], [11.08, -18.24, 43.3], [7.66, -20.36, 43.21], [3.49, -11.62, 43.01], [1.05, -13.34, 42.94], [7.76, -17.12, 41.59], [4.59, -19.39, 41.5], [4.47, -12.34, 41.41], [1.52, -14.55, 41.35], [10.21, -17.23, 41.5], [5.49, -17.26, 41.37], [3.52, -14.18, 41.42], [5.77, -10.67, 41.65], [7.22, -19.78, 41.4], [8.41, -14.67, 41.5], [3.58, -11.45, 39.89], [5.73, -13.38, 40.09], [2.04, -16.16, 40.1], [0.98, -13.38, 39.84], [4.65, -15.88, 39.79], [10.78, -18.1, 39.49], [7.7, -20.43, 39.5], [7.78, -13.7, 39.76], [5.67, -20.35, 39.26], [3.58, -18.46, 39.26], [7.24, -15.68, 39.21], [8.25, -18.45, 39.24], [1.52, -14.76, 37.72], [4.63, -12.46, 37.72], [4.63, -19.37, 37.72], [7.74, -17.07, 37.72], [3.87, -14.73, 37.72], [5.39, -10.19, 37.72], [9.8, -16.66, 37.72], [5.67, -17.47, 37.73], [7.23, -12.86, 37.72], [8.24, -21.27, 37.72], [3.58, -18.43, 36.17], [5.68, -20.31, 36.17], [8.23, -18.43, 36.17], [7.24, -15.7, 36.17], [10.84, -18.22, 35.84], [4.63, -15.91, 35.84], [7.73, -13.61, 35.84], [7.73, -20.52, 35.84], [5.68, -13.41, 35.52], [3.58, -11.52, 35.52], [1.03, -13.4, 35.52], [2.02, -16.13, 35.52], [7.73, -17.06, 33.96], [4.63, -19.37, 33.96], [4.63, -12.46, 33.96], [1.53, -14.77, 33.96], [10.08, -17.04, 33.96], [5.39, -17.1, 33.96], [3.59, -14.36, 33.96], [5.67, -10.57, 33.96], [7.23, -19.76, 33.96], [8.24, -14.37, 33.96], [3.58, -11.52, 32.41], [5.68, -13.41, 32.41], [2.02, -16.13, 32.41], [1.03, -13.4, 32.41], [4.63, -15.91, 32.08], [10.84, -18.22, 32.08], [7.73, -20.52, 32.08], [7.73, -13.61, 32.08], [5.68, -20.31, 31.76], [3.58, -18.43, 31.76], [7.24, -15.7, 31.75], [8.23, -18.43, 31.75], [1.52, -14.76, 30.2], [4.63, -12.46, 30.2], [4.63, -19.37, 30.2], [7.74, -17.07, 30.2], [3.87, -14.73, 30.2], [5.39, -10.19, 30.2], [9.8, -16.66, 30.2], [5.67, -17.47, 30.2], [7.23, -12.86, 30.2], [8.24, -21.27, 30.2], [3.57, -18.47, 28.65], [5.7, -20.34, 28.69], [8.27, -18.45, 28.69], [7.3, -15.73, 28.66], [10.79, -18.04, 28.47], [4.61, -15.97, 28.15], [7.78, -13.7, 28.13], [7.73, -20.45, 28.36], [5.66, -13.54, 27.88], [3.65, -11.47, 28.05], [0.96, -13.43, 28.01], [2.04, -16.17, 27.8], [7.81, -17.16, 26.51], [4.68, -19.46, 26.44], [4.47, -12.48, 26.57], [1.46, -14.57, 26.46], [10.25, -17.27, 26.42], [5.47, -17.21, 26.45], [3.47, -14.27, 26.24], [5.98, -11.16, 25.94], [7.22, -19.77, 26.51], [8.4, -14.65, 26.37], [3.35, -11.56, 25.13], [0.8, -13.26, 25.04], [10.9, -18.79, 24.59], [7.57, -20.23, 24.51], [5.59, -19.94, 24.29], [8.4, -18.33, 24.44]], "relaxed_positions_A": [[4.13, -16.79, 6.85], [4.12, -13.96, 7.4], [6.19, -17.57, 8.55], [6.2, -14.77, 9.09], [6.21, -17.51, 11.41], [6.21, -14.71, 11.95], [4.14, -18.33, 13.11], [4.14, -15.54, 13.64], [4.14, -18.26, 15.96], [4.14, -15.47, 16.49], [4.14, -14.49, 17.65], [6.26, -16.36, 18.13], [4.31, -14.64, 20.37], [6.22, -16.05, 21.61], [6.09, -14.79, 22.4], [4.5, -16.74, 23.54], [2.06, -12.18, 6.85], [2.05, -9.36, 7.4], [4.12, -12.97, 8.55], [4.13, -10.16, 9.09], [4.14, -12.9, 11.41], [4.14, -10.11, 11.95], [2.07, -13.73, 13.11], [2.07, -10.93, 13.64], [2.07, -13.66, 15.96], [2.07, -10.86, 16.49], [2.07, -9.88, 17.65], [4.2, -11.6, 18.31], [2.29, -9.76, 20.95], [4.6, -11.3, 21.22], [4.63, -10.5, 22.46], [3.4, -13.2, 23.04], [-0.01, -7.58, 6.85], [-0.02, -4.75, 7.4], [2.05, -8.37, 8.55], [2.06, -5.56, 9.09], [2.07, -8.3, 11.41], [2.07, -5.5, 11.95], [0.0, -9.13, 13.11], [0.0, -6.33, 13.64], [0.0, -9.06, 15.96], [0.0, -6.26, 16.49], [0.0, -5.28, 17.65], [2.03, -7.14, 18.19], [-0.35, -5.23, 20.45], [1.8, -6.88, 20.98], [1.74, -5.73, 21.95], [-0.2, -7.83, 22.91], [-2.08, -2.98, 6.85], [10.33, -18.56, 7.4], [-0.02, -3.76, 8.55], [-0.01, -0.96, 9.09], [0.0, -3.7, 11.41], [0.0, -0.9, 11.95], [-2.07, -4.52, 13.11], [-2.07, -1.73, 13.64], [-2.07, -4.45, 15.96], [-2.07, -1.66, 16.49], [10.35, -19.09, 17.65], [-0.04, -2.46, 18.16], [9.9, -19.26, 20.56], [-0.36, -2.28, 21.49], [-0.74, -1.47, 22.67], [-2.27, -3.86, 22.96], [8.27, -16.79, 6.85], [8.26, -13.96, 7.4], [10.33, -17.57, 8.55], [4.13, -19.37, 9.09], [10.35, -17.51, 11.41], [4.14, -19.31, 11.95], [8.28, -18.33, 13.11], [8.28, -15.54, 13.64], [8.28, -18.26, 15.96], [8.28, -15.47, 16.49], [8.28, -14.49, 17.65], [10.36, -16.23, 18.27], [8.0, -14.32, 20.31], [9.58, -16.66, 20.82], [10.32, -15.36, 20.93], [8.58, -15.77, 23.14], [6.2, -12.18, 6.85], [6.19, -9.36, 7.4], [8.26, -12.97, 8.55], [2.06, -14.77, 9.09], [8.28, -12.9, 11.41], [2.07, -14.71, 11.95], [6.21, -13.73, 13.11], [6.21, -10.93, 13.64], [6.21, -13.66, 15.96], [6.21, -10.86, 16.49], [6.21, -9.88, 17.65], [2.06, -16.27, 18.18], [0.45, -14.1, 20.83], [2.3, -16.4, 21.08], [2.47, -15.37, 22.14], [6.74, -12.33, 23.05], [4.13, -7.58, 6.85], [-2.09, -9.36, 7.4], [-0.02, -12.97, 8.55], [-0.01, -10.16, 9.09], [0.0, -12.9, 11.41], [0.0, -10.11, 11.95], [4.14, -9.13, 13.11], [4.14, -6.33, 13.64], [4.14, -9.06, 15.96], [4.14, -6.26, 16.49], [-2.07, -9.88, 17.65], [0.04, -11.66, 18.23], [-2.21, -9.8, 20.35], [0.04, -11.26, 21.36], [0.98, -11.63, 22.45], [3.73, -7.1, 22.85], [-4.15, -7.58, 6.85], [-4.16, -4.75, 7.4], [-2.09, -8.37, 8.55], [-2.08, -5.56, 9.09], [-2.07, -8.3, 11.41], [-2.07, -5.5, 11.95], [2.07, -4.52, 13.11], [-4.14, -6.33, 13.64], [2.07, -4.45, 15.96], [-4.14, -6.26, 16.49], [-4.14, -5.28, 17.65], [-2.07, -7.1, 18.13], [-4.34, -5.49, 20.53], [-2.32, -7.32, 21.03], [-2.34, -6.26, 22.08], [1.84, -3.32, 23.12], [6.2, -21.39, 6.85], [6.19, -18.56, 7.4], [-4.16, -3.76, 8.55], [8.27, -19.37, 9.09], [-4.14, -3.7, 11.41], [8.28, -19.31, 11.95], [6.21, -22.94, 13.11], [6.21, -20.14, 13.64], [6.21, -22.87, 15.96], [6.21, -20.07, 16.49], [6.21, -19.09, 17.65], [8.2, -20.91, 18.17], [6.4, -18.57, 21.01], [8.16, -21.2, 21.16], [8.07, -20.51, 22.45], [5.73, -21.69, 21.94], [-0.61, -11.32, 43.53], [2.1, -9.24, 43.49], [4.87, -9.03, 43.27], [1.44, -11.15, 43.18], [-2.73, -2.41, 42.99], [-5.16, -4.14, 42.91], [1.54, -7.91, 41.56], [-1.62, -10.19, 41.47], [-1.74, -3.13, 41.38], [-4.69, -5.34, 41.33], [4.0, -8.03, 41.48], [-0.72, -8.05, 41.35], [-2.69, -4.97, 41.39], [-0.45, -1.47, 41.63], [1.0, -10.58, 41.37], [2.2, -5.46, 41.47], [-2.63, -2.25, 39.86], [-0.49, -4.18, 40.06], [-4.17, -6.96, 40.08], [-5.23, -4.18, 39.82], [-1.57, -6.68, 39.76], [4.57, -8.9, 39.47], [1.49, -11.23, 39.48], [1.57, -4.5, 39.73], [-0.55, -11.15, 39.23], [-2.63, -9.26, 39.23], [1.03, -6.48, 39.19], [2.04, -9.24, 39.22], [-4.69, -5.56, 37.7], [-1.58, -3.26, 37.7], [-1.58, -10.16, 37.7], [1.52, -7.86, 37.7], [-2.34, -5.53, 37.7], [-0.82, -0.99, 37.7], [3.59, -7.45, 37.7], [-0.55, -8.27, 37.7], [1.02, -3.65, 37.7], [2.03, -12.07, 37.7], [-2.63, -9.22, 36.14], [-0.54, -11.11, 36.14], [2.01, -9.23, 36.14], [1.03, -6.5, 36.14], [4.63, -9.01, 35.82], [-1.58, -6.71, 35.82], [1.52, -4.41, 35.82], [1.52, -11.31, 35.82], [-0.54, -4.2, 35.49], [-2.63, -2.32, 35.49], [-5.18, -4.19, 35.49], [-4.19, -6.93, 35.49], [1.52, -7.86, 33.94], [-1.58, -10.16, 33.94], [-1.58, -3.26, 33.94], [-4.69, -5.56, 33.94], [3.87, -7.83, 33.94], [-0.82, -7.89, 33.94], [-2.62, -5.15, 33.94], [-0.55, -1.37, 33.94], [1.02, -10.56, 33.94], [2.03, -5.16, 33.94], [-2.63, -2.32, 32.38], [-0.54, -4.2, 32.38], [-4.2, -6.93, 32.38], [-5.18, -4.19, 32.38], [-1.58, -6.71, 32.06], [4.63, -9.01, 32.05], [1.52, -11.31, 32.06], [1.52, -4.41, 32.06], [-0.54, -11.11, 31.73], [-2.63, -9.22, 31.73], [1.03, -6.49, 31.73], [2.02, -9.23, 31.73], [-4.69, -5.56, 30.17], [-1.58, -3.26, 30.17], [-1.58, -10.16, 30.17], [1.52, -7.86, 30.17], [-2.34, -5.53, 30.18], [-0.82, -0.99, 30.17], [3.59, -7.45, 30.17], [-0.55, -8.27, 30.18], [1.02, -3.65, 30.17], [2.03, -12.07, 30.17], [-2.65, -9.24, 28.65], [-0.52, -11.15, 28.68], [2.05, -9.25, 28.65], [1.07, -6.5, 28.64], [4.57, -8.83, 28.42], [-1.59, -6.69, 28.14], [1.56, -4.46, 28.14], [1.51, -11.24, 28.31], [-0.55, -4.27, 27.93], [-2.56, -2.22, 28.04], [-5.24, -4.18, 28.0], [-4.14, -6.92, 27.81], [1.55, -7.93, 26.43], [-1.61, -10.16, 26.49], [-1.69, -3.2, 26.58], [-4.69, -5.3, 26.46], [3.97, -8.06, 26.37], [-0.74, -7.96, 26.47], [-2.67, -5.0, 26.31], [-0.23, -1.81, 26.06], [0.96, -10.55, 26.5], [2.14, -5.37, 26.38], [-2.76, -2.29, 25.11], [-5.27, -4.05, 24.96], [4.54, -9.64, 24.56], [1.15, -11.08, 24.48], [-0.72, -10.44, 24.39], [2.1, -9.2, 24.3], [5.6, -20.53, 43.53], [8.31, -18.45, 43.49], [11.08, -18.24, 43.27], [7.65, -20.36, 43.18], [3.48, -11.62, 42.99], [1.05, -13.35, 42.91], [7.75, -17.12, 41.56], [4.59, -19.4, 41.47], [4.47, -12.34, 41.38], [1.52, -14.55, 41.33], [10.21, -17.23, 41.48], [5.49, -17.26, 41.35], [3.52, -14.18, 41.39], [5.76, -10.67, 41.63], [7.21, -19.79, 41.37], [8.41, -14.67, 41.47], [3.58, -11.45, 39.86], [5.72, -13.38, 40.06], [2.04, -16.16, 40.08], [0.98, -13.38, 39.82], [4.64, -15.89, 39.76], [10.78, -18.1, 39.47], [7.7, -20.44, 39.48], [7.78, -13.7, 39.73], [5.66, -20.36, 39.23], [3.58, -18.47, 39.23], [7.24, -15.68, 39.19], [8.25, -18.45, 39.22], [1.52, -14.76, 37.7], [4.63, -12.46, 37.7], [4.63, -19.37, 37.7], [7.73, -17.07, 37.7], [3.87, -14.74, 37.7], [5.39, -10.19, 37.7], [9.8, -16.66, 37.7], [5.66, -17.48, 37.7], [7.23, -12.86, 37.7], [8.24, -21.28, 37.7], [3.58, -18.43, 36.14], [5.67, -20.31, 36.14], [8.22, -18.43, 36.14], [7.24, -15.7, 36.14], [10.84, -18.22, 35.82], [4.63, -15.92, 35.82], [7.73, -13.62, 35.82], [7.73, -20.52, 35.82], [5.67, -13.41, 35.49], [3.58, -11.52, 35.49], [1.03, -13.4, 35.49], [2.02, -16.13, 35.49], [7.73, -17.07, 33.94], [4.63, -19.37, 33.94], [4.63, -12.46, 33.94], [1.52, -14.77, 33.94], [10.08, -17.04, 33.94], [5.39, -17.1, 33.94], [3.59, -14.36, 33.94], [5.66, -10.57, 33.94], [7.23, -19.77, 33.94], [8.24, -14.37, 33.94], [3.58, -11.53, 32.38], [5.67, -13.41, 32.38], [2.01, -16.13, 32.38], [1.03, -13.4, 32.38], [4.63, -15.92, 32.06], [10.84, -18.22, 32.05], [7.73, -20.52, 32.06], [7.73, -13.62, 32.06], [5.67, -20.31, 31.73], [3.58, -18.43, 31.73], [7.24, -15.7, 31.73], [8.23, -18.43, 31.73], [1.52, -14.76, 30.17], [4.63, -12.46, 30.17], [4.63, -19.37, 30.17], [7.73, -17.07, 30.17], [3.87, -14.74, 30.18], [5.39, -10.19, 30.17], [9.8, -16.66, 30.17], [5.66, -17.48, 30.18], [7.23, -12.86, 30.17], [8.24, -21.28, 30.17], [3.57, -18.46, 28.64], [5.69, -20.34, 28.66], [8.25, -18.45, 28.65], [7.28, -15.72, 28.64], [10.79, -18.06, 28.42], [4.61, -15.97, 28.14], [7.78, -13.7, 28.11], [7.72, -20.45, 28.33], [5.65, -13.54, 27.89], [3.65, -11.47, 28.02], [0.96, -13.43, 27.99], [2.05, -16.17, 27.79], [7.78, -17.15, 26.46], [4.68, -19.46, 26.41], [4.48, -12.48, 26.54], [1.47, -14.57, 26.43], [10.24, -17.27, 26.39], [5.46, -17.22, 26.43], [3.48, -14.27, 26.22], [5.98, -11.15, 25.93], [7.22, -19.77, 26.48], [8.39, -14.64, 26.35], [3.34, -11.57, 25.12], [0.81, -13.25, 25.03], [10.9, -18.77, 24.55], [7.58, -20.22, 24.48], [5.58, -19.95, 24.27], [8.39, -18.33, 24.41]], "largest_force_eV_per_A": 0.017}, "notes_on_the_results": {"warnings": ["In the slab of La₂Zr₂O₇, the elements' potentials have shifted from the bulk's by amounts that differ by 0.28 eV, and their mean places its edges.", "La₂Zr₂O₇'s bare levels, and so the dipole, are those of its partly filled plane, and may be far from a real surface's. So may the line-up, where the crystals hardly bond.", "The joined cell has rearranged, moving an atom of Rb in RbO by 1.6 Å, and another search could end elsewhere."]}, "run_times": ["structure search with the learned potential PET-MAD and D3 (364 atoms): 1,642 s on 16 vCPUs (AMD EPYC).", "r²SCAN+rVV10 potentials and edges of a bulk crystal in our DFT code, 2 runs (4 to 22 atoms): 5 to 9 s each on 16 vCPUs (AMD EPYC).", "HSE06 band edges of a bulk crystal in our DFT code (4 atoms): 6 s on 16 vCPUs (AMD EPYC).", "HSE06 band edges of a bulk crystal in our DFT code (22 atoms): 13 s on 60 vCPUs (AMD EPYC).", "r²SCAN+rVV10 relaxation of a slab in our DFT code (364 atoms): 1,101 s on 60 vCPUs (AMD EPYC).", "r²SCAN+rVV10 single point of a slab in our DFT code (364 atoms): 913 s on 60 vCPUs (Intel Xeon).", "r²SCAN+rVV10 relaxation of a slab in our DFT code, 2 runs (144 to 220 atoms): 293 to 334 s each on 16 vCPUs (AMD EPYC, Intel Xeon).", "r²SCAN+rVV10 single point of a slab in our DFT code, 2 runs (144 to 220 atoms): 159 to 308 s each on 16 vCPUs (AMD EPYC)."]}